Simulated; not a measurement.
{"series": "Pairs of P on a site of Si with a defect on a site of Si in zircon-type ZrSiO4, at the charge 0", "what_changes": "the partner", "about": "These values are gathered from the members' own records, and the series may have further members that aren't given here. A pair of members is compared in the methods that have both. The methods disagree on it if two put it in opposite orders, each by more than any stated margin, and it's otherwise too close to tell if one is within that margin. Signs are counted likewise. A percentage is null where the mean size is within the margin. Agreement between methods doesn't show that they're right.", "quantities": [{"quantity": "the relaxation volume, in Å³", "methods_and_checks": ["Plane-wave PAW DFT, from supercells' stresses, with each method on its own lattice. Against measurements, and as a share of their mean size, HSE06 missed the volumes of 12 dopants in Si, Ge, GaAs and diamond by 20% on average, the pressure shifts of 16 levels in Si, Ge, GaAs and InP by 19%, and the traceless dipoles of 6 defects in Si and diamond by 26%, with every clear sign right. Most of those levels' shifts are largely the band's own. No other host was checked, and so no oxide or nitride."], "members": [{"member": "Al on a site of Si", "HSE06": 2.9, "DD-r²SCAN": 2.7, "r²SCAN": 2.9, "HSEsol": 2.7}, {"member": "P on a site of Si", "HSE06": 3.3, "DD-r²SCAN": 2.8, "r²SCAN": 3.1}, {"member": "a vacancy of Si", "HSE06": 5.1, "DD-r²SCAN": 4.0, "r²SCAN": 4.1}], "agreement": {"margin": 0.7, "all methods": {"on_each_member's_sign": {"agree": 3, "disagree": 0}, "on_each_pair's_order": {"agree": 2, "disagree": 0, "too_close_to_tell": 1}}, "DD-r²SCAN against HSE06": {"on_each_member's_sign": {"agree": 3, "disagree": 0}, "on_each_pair's_order": {"agree": 2, "disagree": 0, "too_close_to_tell": 1}, "mean_difference": -0.6, "mean_absolute_difference_as_percent_of_the_mean_size": 15.9, "mean_absolute_difference_in_changes_between_members_as_percent_of_their_mean_size": 40.9}, "r²SCAN against HSE06": {"on_each_member's_sign": {"agree": 3, "disagree": 0}, "on_each_pair's_order": {"agree": 2, "disagree": 0, "too_close_to_tell": 1}, "mean_difference": -0.4, "mean_absolute_difference_as_percent_of_the_mean_size": 10.6, "mean_absolute_difference_in_changes_between_members_as_percent_of_their_mean_size": 45.5}}}]}